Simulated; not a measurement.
{"formula": "Zr4Ru7P6", "space_group": "Im-3m", "property": "plasma frequency and Fermi velocity", "method": {"name": "r²SCAN", "program": "The DFT code and BoltzTraP2 26.3.1", "known_error": "In our tests on 28 metals, its plasma frequencies missed the measured ones by 13% in the median and were mostly too high, most of all in the magnets Fe and FeSn, at 1.7 and 2.6 times the measured."}, "notes": ["BoltzTraP2 interpolated the bands from 47 irreducible k-points. The sums over the Fermi surface are at 300 K, without spin–orbit coupling. The plasma frequency is Drude's, unscreened. All electrons are taken to have one mean free path λ, which isn't calculated. Correlations that make electrons heavier are left out."], "values": {"plasma_frequency_eV": 1.71, "rms_fermi_velocity_1e5_m_per_s": 2.1, "resistivity_times_mean_free_path_1e-16_ohm_m2": 41.7}, "structure": {"cell": {"a": 7.938}, "sites": [["Zr", "8c", 0.25, 0.25, 0.25], ["Ru", "2a", 0, 0, 0], ["Ru", "12d", 0.25, 0, 0.5], ["P", "12e", 0.3201, 0, 0]], "relaxed_in": "r²SCAN", "starting_structure": "a guess, made by putting other elements into a known structure and scaling its cell"}, "ground_state": {"method": "r²SCAN", "program": "dft", "energy_above_hull_meV_per_atom": 40, "magnetic_order": "none"}, "notes_on_the_results": {"notes": ["On their own k-mesh, these sums have 0.37 states per eV and atom at the Fermi level."]}, "run_times": {"this_property": ["r²SCAN single point with band energies (17 atoms, 6×6×6 k-mesh, bands at 20 k-points): 23 s on 4 vCPUs (Intel Xeon).", "r²SCAN single point with band energies, 2 runs (17 atoms, 6×6×6 k-mesh): 7 s (bands at 47 k-points) and 19 s (bands at 320 k-points) on 16 vCPUs (AMD EPYC).", "BoltzTraP2, band interpolation and Boltzmann transport, 2 runs (17 atoms, 6 bands): 3 s (20 irreducible k-points) and 3 s (47 irreducible k-points) on 4 vCPUs (Intel Xeon).", "Together these used 8.9 vCPU-minutes."]}}